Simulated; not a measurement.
{"reaction": "MoOF4 + HN(CH3)2 → MoO(N(CH3)2)F3 + HF", "what": "Protolysis in the gas: the N(CH3)2 of HN(CH3)2 takes the place of F on Mo, and that leaves with its H.", "about": "One reaction of two uncharged molecules in the gas. The first is a precursor for atomic layer or chemical vapour deposition, a fragment of one or the product of its earlier exchanges, and the other a co-reactant, etchant, by-product or radical that it may meet. Such reactions run where doses overlap, and are only analogues of those on a surface. The reaction was listed by rule, so the same pair may react faster in another way, and its molecules may never have been made. Each is taken as a monomer, though some, such as BH3 and many of Al's, dimerise. Formulas show which atoms are joined, and no multiple bonds.", "method": {"program": "PySCF 2.15.1, in Gaussian basis sets with density fitting. Elements beyond Kr have scalar-relativistic core potentials, and lighter ones no relativity.", "search": "The learned potential OrbMol-v2 searched each molecule's shapes, conformers and spins. It sought the path from random guesses with the bonds half made, and by drawing the free molecules together, and followed each saddle down on both sides. Isomers of one complex are taken to interconvert freely.", "structures": "The lowest few forms of each molecule and the lowest path's saddles were relaxed in ωB97X-D3(BJ), in def2-TZVP with def2-SVP on C and H. So were that path's intermediates, and the reactants' complex and the deepest one where the potential binds them by over 34 kJ/mol, in one whole spin. That functional also gave the harmonic vibrations (by finite differences), the dipoles, the Mayer bond orders and the Hirshfeld charges, whose free atoms are spherical, spin-restricted Hartree–Fock ones.", "energies": "Single points on those structures in def2-TZVPD, with no counterpoise correction. ωB97M-V is the main method, and each molecule has the spin that is lowest in it. Open shells are unrestricted, and so is a singlet saddle, pair's complex or molecule with a partly filled d shell, where ωB97X-D3(BJ) finds that lower. Those states were tested for stability only in that functional, from which the others start. The d⁰ molecules of Cr, Ru and Os were tested too, unless a doubt says otherwise, but are taken as open shells only where all four functionals prefer that by 8 kJ/mol or more, since exact exchange favours it. Other singlet molecules are restricted and untested. r²SCAN has no exact exchange, and usually puts barriers too low. Spin–orbit coupling is left out, but for the levels of free O, OH and halogen atoms, which are from separate first-order PBE0 runs in our DFT code.", "CCSD(T)": "On restricted Hartree–Fock orbitals with a frozen core, in def2-TZVPP, plus MP2's change on going to def2-QZVPP. It isn't extrapolated to a complete basis. Transition metals' outer s and p shells, and the d shells of Ga to Br and In to I, are correlated in these valence bases with no counterpoise correction, which overbinds their saddles and complexes (by up to 26 kJ/mol, or 39%, in a few tests in MP2).", "thermal_terms": "Ideal gases at 1 bar, of rigid rotors with unscaled harmonic vibrations, each in one conformer. The entropy of modes under about 100 cm⁻¹ is damped by Grimme's formula. All the methods share these terms.", "rates": "Transition-state theory from the free reactants over each saddle, with Eckart's tunnelling. That is in series with their meeting, as hard spheres 5 Å across, and with the products' parting, by detailed balance with such a meeting (or for a single product, with its falling apart at kT/h). They're forward rates, in the limit of high pressure, with any complex in a steady state. An error of 10 kJ/mol changes one eightfold at 300 °C. The shared entropies' error can be tenfold too, and isn't in the spread."}, "known_errors": ["Against measurements on small molecules, ωB97M-V missed three of our five marks. Its reaction enthalpies are off by 7 kJ/mol on average (8%) in 27 cases with no transition metal, which passed, and by 20 (24%) in 14 with one, which missed. Its 16 rates of abstraction are off threefold on average, which passed. Its 12 other rates are off twentyfold, and their changes between like cases by 106%, which missed. The worst are its only two of transition metals: Ti(NMe2)4 with NH3 is ten million times too slow, for no known reason, and Fe(CO)4 with H2, which changes spin, 20,000 times too fast. Its 20 activation energies are off by 7 kJ/mol (42%), which missed. In that order CCSD(T), which lacks that Ti case, is off by 6%, 16%, elevenfold, eightfold and 21%. Four more cases have no calculated rate. Nearly all the rates are of silanes and germanes, and none is of Mo, W, Ru, Rh or Ir, nor of an exchange between centres, a silylation, an addition to an oxo or a transfer of O.", "In 47 random cases with a rate, most of them small, a separate search from other random starts gave one over ten times higher in 1 (2%), by 300,000 times, and over ten times lower in 2.", "DFT refines only the potential's lowest saddle for a stage, unless that fails. "], "molecules": {"MoOF4": {"spin": "singlet", "reacting_bonds": ["Mo–F 1.84 Å, order 0.90"], "charges_e": ["Mo +1.13"], "dipole_D": 0.24, "symmetry_number": 4}, "HN(CH3)2": {"spin": "singlet", "reacting_bonds": ["H–N 1.01 Å, order 0.98"], "dipole_D": 1.07, "symmetry_number": 1}, "MoO(N(CH3)2)F3": {"spin": "singlet", "reacting_bonds": ["Mo–N 1.87 Å, order 1.21"], "charges_e": ["Mo +0.99"], "dipole_D": 6.05, "symmetry_number": 1}, "HF": {"spin": "singlet", "reacting_bonds": ["H–F 0.93 Å, order 0.97"], "dipole_D": 1.9, "symmetry_number": 1}}, "reaction_enthalpy_at_298_K_kJ_mol": {"ωB97M-V": 8.5, "PW6B95-D3(BJ)": -0.5, "PBE0-D3(BJ)": -1.5, "r²SCAN-D4": 10.6, "CCSD(T)": -14.3, "range": "24.9 kJ/mol, of values near zero", "signs": "differ"}, "of_which_zero_point_kJ_mol": -9.4, "reaction_entropy_at_298_K_J_mol_K": -10.7, "ωB97M-V_reaction_free_energy_at_1_bar_kJ_mol": {"100 °C": 13.1, "200 °C": 14.8, "300 °C": 16.5, "400 °C": 18.1}, "paths": [{"whole_spin": "singlet", "tries": 128, "path": "The lowest found. A lower one may exist.", "stages": [{"saddle_between": "the reactants' complex and the products' complex, by descents on the potential, whose saddle is like this one", "imaginary_mode_cm-1": "194i", "enthalpy_over_the_free_reactants_at_298_K_kJ_mol": {"ωB97M-V": 21.2, "PW6B95-D3(BJ)": 24.1, "PBE0-D3(BJ)": 18.7, "r²SCAN-D4": 17.7, "CCSD(T)": 9.3, "range": "14.8 kJ/mol, 81% of their mean size", "signs": "agree"}, "of_which_zero_point_kJ_mol": -2.7, "entropy_at_298_K_J_mol_K": -164.9, "parting": ["Mo–F 2.43 Å, order 0.31", "H–N 1.48 Å, order 0.22"], "forming": ["Mo–N 2.05 Å, order 0.82", "H–F 1.04 Å, order 0.70"], "charge_on_the_first_reactants_atoms_e": -0.09, "structure_Å": "Mo 0.00 0.00 0.00; F -1.49 0.74 -0.79; F 1.14 0.88 -1.96; F 0.56 1.65 0.59; F -0.21 -1.46 -1.10; O -0.45 -0.66 1.43; C 2.83 0.00 0.99; H 3.89 -0.04 0.71; H 2.59 1.03 1.28; H 2.68 -0.66 1.87; N 2.00 -0.43 -0.14; H 1.83 0.43 -1.33; C 2.43 -1.75 -0.63; H 2.22 -2.54 0.11; H 3.52 -1.73 -0.80; H 1.93 -2.00 -1.57"}], "lowest_complexes_found": [{"what": "the reactants' complex", "enthalpy_over_the_free_reactants_at_298_K_kJ_mol": {"ωB97M-V": -109.3, "PW6B95-D3(BJ)": -105.0, "PBE0-D3(BJ)": -102.4, "r²SCAN-D4": -106.3, "range": "6.9 kJ/mol, 7% of their mean size", "signs": "agree"}, "entropy_at_298_K_J_mol_K": -168.1, "parting": ["Mo–F 1.86 Å, order 0.88", "H–N 1.02 Å, order 0.95"], "forming": ["Mo–N 2.42 Å, order 0.36", "H–F 2.53 Å, order 0.00"], "charge_on_the_first_reactants_atoms_e": -0.18}]}], "rates": {"°C": [100, 200, 300, 400], "log10_rate_constant_cm3_per_molecule_and_s": {"ωB97M-V": [-18.0, -17.2, -16.7, -16.3], "PW6B95-D3(BJ)": [-18.4, -17.5, -16.9, -16.5], "PBE0-D3(BJ)": [-17.7, -16.9, -16.4, -16.1], "r²SCAN-D4": [-17.5, -16.8, -16.4, -16.0], "CCSD(T)": [-16.4, -15.9, -15.6, -15.3], "range": [2.0, 1.6, 1.3, 1.2]}, "ωB97M-V_log10_chance_per_collision": [-8.6, -7.8, -7.3, -7.0], "ωB97M-V_limited_at_300_°C_by": "a saddle", "ωB97M-V_tunnelling_factor_at_the_highest_saddle": [1.0, 1.0, 1.0, 1.0]}, "run_times": ["search over shapes, conformers and spins, with the learned potential OrbMol-v2, 4 runs (2 to 14 atoms): 12 to 84 s each on 4 vCPUs (AMD EPYC).", "ωB97X-D3(BJ) relaxations and vibrations, and single points in four functionals, in PySCF, 2 runs (6 to 14 atoms): 175 to 990 s each on 8 vCPUs (AMD EPYC, Intel Xeon).", "ωB97X-D3(BJ) relaxations and vibrations, and single points in four functionals, in PySCF, 2 runs (2 to 10 atoms): 10 to 95 s each on 4 vCPUs (AMD EPYC).", "search for a reaction's path, with the learned potential OrbMol-v2, 2 runs (16 atoms): 305 to 369 s each on 16 vCPUs (AMD EPYC, Intel Xeon).", "ωB97X-D3(BJ) saddle search and vibrations, and single points in four functionals, in PySCF (16 atoms): 1,490 s on 8 vCPUs (AMD EPYC).", "ωB97X-D3(BJ) relaxation of a complex, its vibrations, and single points in four functionals, in PySCF (16 atoms): 1,217 s on 8 vCPUs (Intel Xeon).", "CCSD(T) in a triple-zeta basis, and MP2 in that and a quadruple-zeta one, in PySCF, 2 runs (14 to 16 atoms): 3,729 to 4,564 s each on 32 vCPUs (AMD EPYC).", "CCSD(T) in a triple-zeta basis, and MP2 in that and a quadruple-zeta one, in PySCF (6 atoms): 485 s on 8 vCPUs (AMD EPYC).", "CCSD(T) in a triple-zeta basis, and MP2 in that and a quadruple-zeta one, in PySCF, 2 runs (2 to 10 atoms): 4 to 91 s each on 4 vCPUs (AMD EPYC)."]}